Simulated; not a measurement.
{"material": "F-43m GaSb(110) on P6₃/mmc MoTe₂(0001)", "family": "junctions of semiconductors and insulators", "design": {"substrate": "MoTe2", "film": "GaSb", "fit": 1}, "method": "One abrupt interface between two stoichiometric slabs in vacuum, at 0 K, with the film strained to the substrate. Indices are on the axes of each space group's standard setting. Each crystal was relaxed beforehand in r²SCAN+rVV10 in VASP. The learned potential PET-MAD ranked its faces and endings, and with D3 chose the arrangement, and but for magnetic metals and some other magnets set the film's thinning and inner displacements and each slab's far face, which DFT holds as they are. r²SCAN+rVV10 in our DFT code (PAW, 480 eV, dipole correction) relaxed up to 6 Å on each side of the interface, and the same atoms of each slab alone, for up to three pairs of endings. The values are those of the pair with the highest work of separation less the cost of its two cuts, which is the potential's less what the bare slabs gain in DFT. Band edges are those of the unstrained bulk crystals in HSE06, plus any spin–orbit shift from r²SCAN in VASP, lined up by the atoms' potentials in each slab's middle, and followed to the interface along any field there.", "check_against_measurements": {"summary": "The valence offsets were compared with published measurements on 103 pairs, whatever face was measured, and the conduction offsets on 40, many of them derived from measured gaps. They were 0.91 and 0.93 eV off (root mean square). Half of the valence offsets were within 0.38 eV, but 19 missed by over 1 eV, and the worst by 3.9 eV. Sorted afterwards, those with a face that is said to be made neutral by a partly filled plane, or with a warning of a field, did no better than predicting no change, and those with a gap of over 6 eV were about 1.2 eV off. The work and the dipole are unchecked. About a fifth of the library was added after this comparison: most of its magnets, ordered alloys and semimetals, every crystal of over 24 atoms, and those with Pr, Nd or a noble gas.", "properties": {"valence offset": {"bar": "missed, with a mean error in a change of 0.92 eV, against a bar of 0.35 and 1.76 for predicting no change", "least_change_taken_as_resolved": "0.95 eV"}, "conduction offset": {"bar": "missed, with a mean error in a change of 0.70 eV, against a bar of 0.35 and 1.42 for predicting no change", "least_change_taken_as_resolved": "0.95 eV"}}}, "known_limit": "Our DFT code often warns that a k-mesh, which is shifted off Γ, lacks the crystal's symmetry. For 107 bulk crystals with that warning, the HSE06 gaps were within 0.1 eV of VASP's. Its effect on the slabs is untested.", "warnings": ["Nothing tests how far the two crystals would react in time, or whether this interface could be grown. Other faces, endings or oxygen contents can give very different values."], "substrate": {"formula": "MoTe2", "space_group": "P6_3/mmc", "lattice_lengths_A": [3.546, 3.546, 14.239], "face": "(0001)", "cells_in_the_ending": 1, "outer_planes_before_relaxing": "Te, Mo at 1.8 Å", "on_the_relaxed_bare_face": "each element's outermost atom lies at a depth of 0.0 Å for Te and 1.8 Å for Mo", "hse06_gap_eV": 1.21, "r2scan_rvv10_gap_without_spin_orbit_coupling_eV": 0.9, "spin_orbit_coupling_included": true, "bare_ionisation_energy_eV": 5.14, "bare_electron_affinity_eV": 3.93}, "film": {"formula": "GaSb", "space_group": "F-43m", "lattice_lengths_A": [6.11, 6.11, 6.11], "face": "(110)", "cells_in_the_ending": 1, "outer_planes_before_relaxing": "GaSb, GaSb at 2.2 Å", "on_the_relaxed_bare_face": "each element's outermost atom lies at a depth of 0.0 Å for Sb and 0.7 Å for Ga", "note": "The lattice lengths are the unstrained crystal's, and the bare levels the strained film's.", "hse06_gap_eV": 0.61, "r2scan_rvv10_gap_without_spin_orbit_coupling_eV": 0.49, "spin_orbit_coupling_included": true, "bare_ionisation_energy_eV": 4.61, "bare_electron_affinity_eV": 3.99}, "fit": "4 cells of GaSb(110) on 10 of MoTe₂(0001), with [001] along [1-100], in 108.9 Å² and 208 atoms; the film is strained by +2.6% and +0.5% in the plane and −0.6% along its normal", "values": {"valence_offset_eV": 0.52, "conduction_offset_eV": -0.08, "work_of_separation_J_per_m2": 0.24, "shortest_distance_across_A": 3.74, "interface_dipole_eV": -0.01, "alignment": "between types I and II, as the two conduction edges are nearly level"}, "standard_errors": {}, "definitions": {"valence_offset_eV": "The film's valence edge less the substrate's.", "conduction_offset_eV": "The film's conduction edge less the substrate's.", "work_of_separation_J_per_m2": "The energy to part the interface into two relaxed slabs, with the film still strained.", "shortest_distance_across_A": "The shortest distance between an atom of the substrate and one of the film.", "interface_dipole_eV": "How far joining raises the film's levels against the substrate's, from where a common vacuum level puts them."}, "search": ["the learned potential PET-MAD, with D3's dispersion, relaxed 32 placings, and has a work of separation of 0.28 J/m² for this one", "MoTe₂ ends, before relaxing and in one cell of its face, in Te, Mo at 1.8 Å", "GaSb ends, before relaxing and in one cell of its face, in GaSb, GaSb at 2.2 Å"], "other_endings": [], "bonding": "shortest distance across 3.74 Å (Sb–Te, the film's atom first); contacts within 1.17 times their covalent radii and 0.7 Å of both atoms' shortest: none", "structure": {"cell_A": [[0.0, 6.142, 0.0], [-17.729, 0.0, 0.0], [0.0, 0.0, 64.0]], "symbols": "Te Mo Te Te Mo Te Te Mo Te Te Mo Te Te Mo Te Te Mo Te Te Mo Te Te Mo Te Te Mo Te Te Mo Te Te Mo Te Te Mo Te Te Mo Te Te Mo Te Te Mo Te Te Mo Te Te Mo Te Te Mo Te Te Mo Te Te Mo Te Te Mo Te Te Mo Te Te Mo Te Te Mo Te Te Mo Te Te Mo Te Te Mo Te Te Mo Te Te Mo Te Te Mo Te Te Mo Te Te Mo Te Te Mo Te Te Mo Te Te Mo Te Te Mo Te Te Mo Te Te Mo Te Te Mo Te Te Mo Te Ga Sb Ga Sb Ga Sb Ga Sb Ga Sb Ga Sb Ga Sb Ga Sb Ga Sb Ga Sb Ga Sb Ga Sb Ga Sb Ga Sb Ga Sb Ga Sb Ga Sb Ga Sb Ga Sb Ga Sb Ga Sb Ga Sb Ga Sb Ga Sb Ga Sb Ga Sb Ga Sb Ga Sb Ga Sb Ga Sb Ga Sb Ga Sb Ga Sb Ga Sb Ga Sb Ga Sb Ga Sb Ga Sb Ga Sb Ga Sb Ga Sb Ga Sb Ga Sb Ga Sb", "substrate_atoms": 120, "positions_from_the_learned_potential_A": [[-12.42, 1.02, 6.95], [-14.19, 2.05, 8.74], [-12.42, 1.02, 10.53], [-14.18, 2.05, 14.01], [-12.41, 1.02, 15.81], [-14.18, 2.05, 17.6], [-12.41, 1.02, 21.13], [-14.18, 2.05, 22.93], [-12.41, 1.02, 24.72], [-14.18, 2.06, 28.21], [-12.4, 1.03, 30.0], [-14.17, 2.05, 31.81], [-14.19, 4.09, 6.95], [-15.96, 5.12, 8.74], [-14.19, 4.09, 10.53], [-15.96, 5.12, 14.01], [-14.18, 4.09, 15.81], [-15.96, 5.12, 17.6], [-14.18, 4.09, 21.13], [-15.96, 5.12, 22.93], [-14.18, 4.09, 24.72], [-15.95, 5.13, 28.22], [-14.17, 4.1, 30.01], [-15.95, 5.14, 31.79], [-8.87, 1.02, 6.95], [-10.64, 2.05, 8.74], [-8.87, 1.02, 10.53], [-10.64, 2.05, 14.01], [-8.86, 1.02, 15.81], [-10.64, 2.05, 17.6], [-8.86, 1.02, 21.13], [-10.64, 2.05, 22.93], [-8.86, 1.02, 24.72], [-10.63, 2.05, 28.2], [-8.86, 1.01, 29.98], [-10.61, 2.03, 31.78], [-10.64, 4.09, 6.95], [-12.42, 5.12, 8.74], [-10.64, 4.09, 10.53], [-12.41, 5.12, 14.01], [-10.64, 4.09, 15.81], [-12.41, 5.12, 17.6], [-10.64, 4.09, 21.13], [-12.41, 5.12, 22.93], [-10.64, 4.09, 24.72], [-12.4, 5.12, 28.21], [-10.63, 4.09, 30.0], [-12.4, 5.13, 31.79], [-5.32, 1.02, 6.95], [-7.1, 2.05, 8.74], [-5.32, 1.02, 10.53], [-7.09, 2.05, 14.01], [-5.32, 1.02, 15.81], [-7.09, 2.05, 17.6], [-5.32, 1.02, 21.13], [-7.09, 2.05, 22.93], [-5.32, 1.02, 24.72], [-7.09, 2.04, 28.19], [-5.31, 1.0, 29.97], [-7.08, 2.01, 31.75], [-7.1, 4.09, 6.95], [-8.87, 5.12, 8.74], [-7.1, 4.09, 10.53], [-8.86, 5.12, 14.01], [-7.09, 4.09, 15.81], [-8.86, 5.12, 17.6], [-7.09, 4.09, 21.13], [-8.86, 5.12, 22.93], [-7.09, 4.09, 24.72], [-8.86, 5.1, 28.2], [-7.08, 4.08, 30.0], [-8.86, 5.11, 31.8], [-1.78, 1.02, 6.95], [-3.55, 2.05, 8.74], [-1.78, 1.02, 10.53], [-3.55, 2.05, 14.01], [-1.77, 1.02, 15.81], [-3.55, 2.05, 17.6], [-1.77, 1.02, 21.13], [-3.55, 2.05, 22.93], [-1.77, 1.02, 24.72], [-3.53, 2.04, 28.2], [-1.76, 1.02, 29.99], [-3.55, 2.02, 31.77], [-3.55, 4.09, 6.95], [-5.33, 5.12, 8.74], [-3.55, 4.09, 10.53], [-5.32, 5.12, 14.01], [-3.55, 4.09, 15.81], [-5.32, 5.12, 17.6], [-3.55, 4.09, 21.13], [-5.32, 5.12, 22.93], [-3.55, 4.09, 24.72], [-5.31, 5.09, 28.19], [-3.54, 4.09, 30.0], [-5.31, 5.11, 31.8], [-15.96, 1.02, 6.95], [-0.01, 2.05, 8.74], [-15.96, 1.02, 10.53], [0.0, 2.05, 14.01], [-15.96, 1.02, 15.81], [0.0, 2.05, 17.6], [-15.96, 1.02, 21.13], [0.0, 2.05, 22.93], [-15.96, 1.02, 24.72], [-17.72, 2.06, 28.21], [-15.95, 1.04, 30.01], [-0.0, 2.05, 31.8], [-0.0, 4.09, 6.95], [-1.78, 5.12, 8.74], [-0.01, 4.09, 10.53], [-1.77, 5.12, 14.01], [0.0, 4.09, 15.81], [-1.77, 5.12, 17.6], [0.0, 4.09, 21.13], [-1.77, 5.12, 22.93], [0.0, 4.09, 24.72], [-1.76, 5.11, 28.21], [-17.72, 4.1, 30.01], [-1.76, 5.13, 31.8], [-9.46, 4.75, 56.29], [-7.24, 3.49, 57.05], [-7.23, 2.16, 54.74], [-9.45, 0.64, 54.63], [-5.02, 5.19, 52.5], [-7.23, 3.67, 52.52], [-7.24, 2.13, 50.36], [-5.02, 0.62, 50.36], [-5.02, 5.2, 48.21], [-7.24, 3.69, 48.21], [-7.24, 2.13, 46.06], [-5.02, 0.62, 46.06], [-5.02, 5.2, 43.91], [-7.24, 3.69, 43.91], [-7.24, 2.13, 41.77], [-5.02, 0.62, 41.77], [-5.02, 5.2, 39.62], [-7.23, 3.68, 39.61], [-7.23, 2.17, 37.41], [-5.02, 0.65, 37.48], [-5.02, 4.8, 35.77], [-7.25, 3.52, 35.12], [-13.89, 4.75, 56.29], [-11.67, 3.49, 57.05], [-11.67, 2.16, 54.74], [-13.88, 0.64, 54.63], [-9.45, 5.19, 52.5], [-11.67, 3.67, 52.52], [-11.67, 2.13, 50.36], [-9.45, 0.62, 50.36], [-9.45, 5.2, 48.21], [-11.67, 3.69, 48.21], [-11.67, 2.13, 46.06], [-9.45, 0.62, 46.06], [-9.45, 5.2, 43.91], [-11.67, 3.69, 43.91], [-11.67, 2.13, 41.77], [-9.45, 0.62, 41.77], [-9.45, 5.19, 39.63], [-11.67, 3.68, 39.61], [-11.66, 2.17, 37.41], [-9.45, 0.65, 37.49], [-9.47, 4.8, 35.8], [-11.69, 3.52, 35.1], [-0.6, 4.75, 56.29], [-16.11, 3.49, 57.05], [-16.1, 2.16, 54.74], [-0.59, 0.64, 54.63], [-13.88, 5.19, 52.5], [-16.1, 3.67, 52.52], [-16.1, 2.13, 50.36], [-13.89, 0.62, 50.36], [-13.89, 5.2, 48.21], [-16.1, 3.69, 48.21], [-16.1, 2.13, 46.06], [-13.89, 0.62, 46.06], [-13.89, 5.2, 43.91], [-16.1, 3.69, 43.91], [-16.1, 2.13, 41.77], [-13.89, 0.62, 41.77], [-13.88, 5.19, 39.63], [-16.1, 3.68, 39.61], [-16.1, 2.17, 37.4], [-13.88, 0.65, 37.5], [-13.89, 4.8, 35.81], [-16.1, 3.51, 35.09], [-5.03, 4.75, 56.29], [-2.81, 3.49, 57.05], [-2.8, 2.16, 54.74], [-5.02, 0.64, 54.63], [-0.59, 5.19, 52.5], [-2.8, 3.67, 52.52], [-2.81, 2.13, 50.36], [-0.59, 0.62, 50.36], [-0.59, 5.2, 48.21], [-2.81, 3.69, 48.21], [-2.81, 2.13, 46.06], [-0.59, 0.62, 46.06], [-0.59, 5.2, 43.91], [-2.81, 3.69, 43.91], [-2.81, 2.13, 41.77], [-0.59, 0.62, 41.77], [-0.59, 5.19, 39.63], [-2.81, 3.68, 39.61], [-2.8, 2.17, 37.41], [-0.58, 0.66, 37.5], [-0.58, 4.8, 35.81], [-2.78, 3.52, 35.11]], "relaxed_positions_A": [[-12.42, 1.02, 6.95], [-14.19, 2.05, 8.74], [-12.42, 1.02, 10.53], [-14.18, 2.05, 14.01], [-12.41, 1.02, 15.81], [-14.18, 2.05, 17.6], [-12.41, 1.02, 21.13], [-14.18, 2.05, 22.93], [-12.41, 1.02, 24.72], [-14.18, 2.06, 28.2], [-12.41, 1.03, 29.98], [-14.17, 2.05, 31.8], [-14.19, 4.09, 6.95], [-15.96, 5.12, 8.74], [-14.19, 4.09, 10.53], [-15.96, 5.12, 14.01], [-14.18, 4.09, 15.81], [-15.96, 5.12, 17.6], [-14.18, 4.09, 21.13], [-15.96, 5.12, 22.93], [-14.18, 4.09, 24.72], [-15.95, 5.12, 28.21], [-14.18, 4.09, 30.0], [-15.95, 5.15, 31.78], [-8.87, 1.02, 6.95], [-10.64, 2.05, 8.74], [-8.87, 1.02, 10.53], [-10.64, 2.05, 14.01], [-8.86, 1.02, 15.81], [-10.64, 2.05, 17.6], [-8.86, 1.02, 21.13], [-10.64, 2.05, 22.93], [-8.86, 1.02, 24.72], [-10.64, 2.04, 28.18], [-8.86, 1.0, 29.96], [-10.61, 2.02, 31.77], [-10.64, 4.09, 6.95], [-12.42, 5.12, 8.74], [-10.64, 4.09, 10.53], [-12.41, 5.12, 14.01], [-10.64, 4.09, 15.81], [-12.41, 5.12, 17.6], [-10.64, 4.09, 21.13], [-12.41, 5.12, 22.93], [-10.64, 4.09, 24.72], [-12.41, 5.11, 28.21], [-10.63, 4.08, 30.0], [-12.41, 5.14, 31.78], [-5.32, 1.02, 6.95], [-7.1, 2.05, 8.74], [-5.32, 1.02, 10.53], [-7.09, 2.05, 14.01], [-5.32, 1.02, 15.81], [-7.09, 2.05, 17.6], [-5.32, 1.02, 21.13], [-7.09, 2.05, 22.93], [-5.32, 1.02, 24.72], [-7.09, 2.03, 28.18], [-5.31, 0.99, 29.95], [-7.08, 2.0, 31.74], [-7.1, 4.09, 6.95], [-8.87, 5.12, 8.74], [-7.1, 4.09, 10.53], [-8.86, 5.12, 14.01], [-7.09, 4.09, 15.81], [-8.86, 5.12, 17.6], [-7.09, 4.09, 21.13], [-8.86, 5.12, 22.93], [-7.09, 4.09, 24.72], [-8.86, 5.09, 28.19], [-7.09, 4.07, 29.99], [-8.86, 5.11, 31.78], [-1.78, 1.02, 6.95], [-3.55, 2.05, 8.74], [-1.78, 1.02, 10.53], [-3.55, 2.05, 14.01], [-1.77, 1.02, 15.81], [-3.55, 2.05, 17.6], [-1.77, 1.02, 21.13], [-3.55, 2.05, 22.93], [-1.77, 1.02, 24.72], [-3.54, 2.04, 28.18], [-1.77, 1.02, 29.97], [-3.56, 2.01, 31.76], [-3.55, 4.09, 6.95], [-5.33, 5.12, 8.74], [-3.55, 4.09, 10.53], [-5.32, 5.12, 14.01], [-3.55, 4.09, 15.81], [-5.32, 5.12, 17.6], [-3.55, 4.09, 21.13], [-5.32, 5.12, 22.93], [-3.55, 4.09, 24.72], [-5.31, 5.08, 28.19], [-3.54, 4.08, 30.0], [-5.31, 5.11, 31.78], [-15.96, 1.02, 6.95], [-0.01, 2.05, 8.74], [-15.96, 1.02, 10.53], [0.0, 2.05, 14.01], [-15.96, 1.02, 15.81], [0.0, 2.05, 17.6], [-15.96, 1.02, 21.13], [0.0, 2.05, 22.93], [-15.96, 1.02, 24.72], [-17.72, 2.06, 28.19], [-15.95, 1.05, 29.99], [-0.01, 2.04, 31.79], [-0.0, 4.09, 6.95], [-1.78, 5.12, 8.74], [-0.01, 4.09, 10.53], [-1.77, 5.12, 14.01], [0.0, 4.09, 15.81], [-1.77, 5.12, 17.6], [0.0, 4.09, 21.13], [-1.77, 5.12, 22.93], [0.0, 4.09, 24.72], [-1.76, 5.11, 28.2], [-17.72, 4.09, 30.0], [-1.76, 5.13, 31.78], [-9.46, 4.77, 56.31], [-7.24, 3.51, 57.07], [-7.23, 2.17, 54.76], [-9.45, 0.66, 54.65], [-5.01, 5.2, 52.52], [-7.23, 3.68, 52.54], [-7.23, 2.15, 50.38], [-5.02, 0.64, 50.38], [-5.02, 5.22, 48.23], [-7.23, 3.71, 48.23], [-7.23, 2.15, 46.08], [-5.02, 0.64, 46.08], [-5.02, 5.22, 43.93], [-7.23, 3.71, 43.93], [-7.23, 2.15, 41.79], [-5.02, 0.64, 41.79], [-5.02, 5.21, 39.65], [-7.23, 3.69, 39.63], [-7.23, 2.18, 37.44], [-5.01, 0.67, 37.51], [-5.01, 4.79, 35.84], [-7.24, 3.53, 35.16], [-13.89, 4.77, 56.31], [-11.67, 3.51, 57.07], [-11.66, 2.17, 54.76], [-13.88, 0.66, 54.65], [-9.45, 5.2, 52.52], [-11.66, 3.68, 52.54], [-11.67, 2.15, 50.38], [-9.45, 0.64, 50.38], [-9.45, 5.22, 48.23], [-11.67, 3.71, 48.23], [-11.67, 2.15, 46.08], [-9.45, 0.64, 46.08], [-9.45, 5.22, 43.93], [-11.67, 3.71, 43.93], [-11.67, 2.15, 41.79], [-9.45, 0.64, 41.79], [-9.45, 5.21, 39.65], [-11.67, 3.7, 39.63], [-11.66, 2.18, 37.45], [-9.45, 0.67, 37.51], [-9.46, 4.79, 35.84], [-11.68, 3.51, 35.14], [-0.59, 4.77, 56.31], [-16.1, 3.51, 57.07], [-16.09, 2.17, 54.76], [-0.58, 0.66, 54.65], [-13.88, 5.2, 52.52], [-16.1, 3.68, 52.54], [-16.1, 2.15, 50.38], [-13.88, 0.64, 50.38], [-13.88, 5.22, 48.23], [-16.1, 3.71, 48.23], [-16.1, 2.15, 46.08], [-13.88, 0.64, 46.08], [-13.88, 5.22, 43.93], [-16.1, 3.71, 43.93], [-16.1, 2.15, 41.79], [-13.88, 0.64, 41.79], [-13.88, 5.21, 39.65], [-16.1, 3.7, 39.63], [-16.1, 2.18, 37.45], [-13.88, 0.67, 37.51], [-13.89, 4.79, 35.84], [-16.1, 3.5, 35.13], [-5.02, 4.77, 56.31], [-2.81, 3.51, 57.07], [-2.8, 2.17, 54.76], [-5.01, 0.66, 54.65], [-0.58, 5.2, 52.52], [-2.8, 3.68, 52.54], [-2.8, 2.15, 50.38], [-0.59, 0.64, 50.38], [-0.59, 5.22, 48.23], [-2.8, 3.71, 48.23], [-2.8, 2.15, 46.08], [-0.59, 0.64, 46.08], [-0.59, 5.22, 43.93], [-2.8, 3.71, 43.93], [-2.8, 2.15, 41.79], [-0.59, 0.64, 41.79], [-0.59, 5.21, 39.65], [-2.8, 3.7, 39.63], [-2.8, 2.18, 37.45], [-0.58, 0.67, 37.51], [-0.57, 4.79, 35.84], [-2.79, 3.52, 35.14]], "largest_force_eV_per_A": 0.018}, "run_times": ["structure search with the learned potential PET-MAD and D3 (208 atoms): 202 s on 16 vCPUs (AMD EPYC).", "r²SCAN+rVV10 potentials and edges of a bulk crystal in our DFT code, 2 runs (2 to 6 atoms): 4 s each on 16 vCPUs (AMD EPYC).", "HSE06 band edges of a bulk crystal in our DFT code, 2 runs (2 to 6 atoms): 8 to 31 s each on 16 vCPUs (AMD EPYC, Intel Xeon).", "r²SCAN+rVV10 relaxation of a slab in our DFT code (208 atoms): 519 s on 60 vCPUs (AMD EPYC).", "r²SCAN+rVV10 single point of a slab in our DFT code (208 atoms): 328 s on 60 vCPUs (AMD EPYC).", "r²SCAN+rVV10 relaxation of a slab in our DFT code, 2 runs (88 to 120 atoms): 140 to 243 s each on 16 vCPUs (AMD EPYC).", "r²SCAN+rVV10 single point of a slab in our DFT code, 2 runs (88 to 120 atoms): 135 to 170 s each on 16 vCPUs (AMD EPYC)."]}